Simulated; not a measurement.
{"material": "Fm-3m CaO(100) on Ia-3 Sc₂O₃(100)", "family": "junctions of semiconductors and insulators", "design": {"substrate": "Sc2O3", "film": "CaO", "fit": 1}, "method": "One abrupt interface between two stoichiometric slabs in vacuum, at 0 K, with the film strained to the substrate. Indices are on the axes of each space group's standard setting. Each crystal was relaxed beforehand in r²SCAN+rVV10 in VASP. The learned potential PET-MAD ranked its faces and endings, and with D3 chose the arrangement, and but for magnetic metals and some other magnets set the film's thinning and inner displacements and each slab's far face, which DFT holds as they are. r²SCAN+rVV10 in our DFT code (PAW, 480 eV, dipole correction) relaxed up to 6 Å on each side of the interface, and the same atoms of each slab alone, for up to three pairs of endings. The values are those of the pair with the highest work of separation less the cost of its two cuts, which is the potential's less what the bare slabs gain in DFT. Band edges are those of the unstrained bulk crystals in HSE06, plus any spin–orbit shift from r²SCAN in VASP, lined up by the atoms' potentials in each slab's middle, and followed to the interface along any field there.", "check_against_measurements": {"summary": "The valence offsets were compared with published measurements on 103 pairs, whatever face was measured, and the conduction offsets on 40, many of them derived from measured gaps. They were 0.91 and 0.93 eV off (root mean square). Half of the valence offsets were within 0.38 eV, but 19 missed by over 1 eV, and the worst by 3.9 eV. Sorted afterwards, those with a face that is said to be made neutral by a partly filled plane, or with a warning of a field, did no better than predicting no change, and those with a gap of over 6 eV were about 1.2 eV off. The work and the dipole are unchecked. About a fifth of the library was added after this comparison: most of its magnets, ordered alloys and semimetals, every crystal of over 24 atoms, and those with Pr, Nd or a noble gas.", "properties": {"valence offset": {"bar": "missed, with a mean error in a change of 0.92 eV, against a bar of 0.35 and 1.76 for predicting no change", "least_change_taken_as_resolved": "0.95 eV"}, "conduction offset": {"bar": "missed, with a mean error in a change of 0.70 eV, against a bar of 0.35 and 1.42 for predicting no change", "least_change_taken_as_resolved": "0.95 eV"}}}, "known_limit": "Our DFT code often warns that a k-mesh, which is shifted off Γ, lacks the crystal's symmetry. For 107 bulk crystals with that warning, the HSE06 gaps were within 0.1 eV of VASP's. Its effect on the slabs is untested.", "warnings": ["Only those faces of Sc₂O₃ that have small cells were tried, so it may have one of lower energy.", "Nothing tests how far the two crystals would react in time, or whether this interface could be grown. Other faces, endings or oxygen contents can give very different values."], "caution": "Some of these results are doubtful; see the notes after them.", "substrate": {"formula": "Sc2O3", "space_group": "Ia-3", "lattice_lengths_A": [9.841, 9.841, 9.841], "face": "(100)", "cells_in_the_ending": 1, "outer_planes_before_relaxing": "O, Sc₂ at 1.2 Å, Sc₂ at 1.5 Å, O₇ at 2.3 Å (the cut goes through a plane of O₈, and leaves it partly filled, with O)", "on_the_relaxed_bare_face": "each element's outermost atom lies at a depth of 0.0 Å for O and 1.2 Å for Sc", "hse06_gap_eV": 5.69, "r2scan_rvv10_gap_without_spin_orbit_coupling_eV": 4.42, "spin_orbit_coupling_included": false, "bare_ionisation_energy_eV": 6.22, "bare_electron_affinity_eV": 0.54}, "film": {"formula": "CaO", "space_group": "Fm-3m", "lattice_lengths_A": [4.793, 4.793, 4.793], "face": "(100)", "cells_in_the_ending": 1, "outer_planes_before_relaxing": "CaO, CaO at 2.4 Å", "on_the_relaxed_bare_face": "each element's outermost atom lies at a depth of 0.0 Å for Ca and 0.0 Å for O", "note": "The lattice lengths are the unstrained crystal's, and the bare levels the strained film's.", "hse06_gap_eV": 5.31, "r2scan_rvv10_gap_without_spin_orbit_coupling_eV": 4.16, "spin_orbit_coupling_included": false, "bare_ionisation_energy_eV": 5.41, "bare_electron_affinity_eV": 0.1}, "fit": "8 cells of CaO(100) on 1 of Sc₂O₃(100), with [010] along [001], in 96.9 Å² and 288 atoms; the film is strained by +2.7% and +2.7% in the plane and −1.0% along its normal", "values": {"valence_offset_eV": 0.69, "conduction_offset_eV": 0.32, "work_of_separation_J_per_m2": 1.36, "shortest_distance_across_A": 1.98, "interface_dipole_eV": -0.12, "alignment": "staggered (type II), with the lower conduction edge in Sc₂O₃ and the higher valence edge in CaO"}, "standard_errors": {}, "definitions": {"valence_offset_eV": "The film's valence edge less the substrate's.", "conduction_offset_eV": "The film's conduction edge less the substrate's.", "work_of_separation_J_per_m2": "The energy to part the interface into two relaxed slabs, with the film still strained.", "shortest_distance_across_A": "The shortest distance between an atom of the substrate and one of the film.", "interface_dipole_eV": "How far joining raises the film's levels against the substrate's, from where a common vacuum level puts them."}, "search": ["the learned potential PET-MAD, with D3's dispersion, relaxed 32 placings of 2 pairs of endings, and has a work of separation of 1.50 J/m² for this one", "Sc₂O₃ ends, before relaxing and in one cell of its face, in O, Sc₂ at 1.2 Å, Sc₂ at 1.5 Å, O₇ at 2.3 Å (the cut goes through a plane of O₈, and leaves it partly filled, with O)", "CaO ends, before relaxing and in one cell of its face, in CaO, CaO at 2.4 Å"], "other_endings": ["in the same DFT with Sc₂O₃ ending in O₂, Sc₂ at 1.2 Å, Sc₂ at 1.5 Å, O₆ at 2.3 Å (the cut goes through a plane of O₈, and leaves it partly filled, with O₂), which ranks 0.31 J/m² behind: valence offset +0.61 eV, conduction offset +0.23 eV, dipole −1.88 eV and work of separation 0.94 J/m², with a bare ionisation energy of 7.90 eV for Sc₂O₃ and O–Sc nearest across (its joined cell's furthest atom, of O, moved 0.59 Å)"], "bonding": "shortest distance across 1.98 Å (O–Sc, the film's atom first); contacts within 1.17 times their covalent radii and 0.7 Å of both atoms' shortest: O–Sc 4.1 per nm² at 1.98–2.07 Å, Ca–O 5.2 per nm² at 2.15–2.69 Å", "structure": {"cell_A": [[9.841, 0.0, 0.0], [0.0, 9.841, 0.0], [0.0, 0.0, 51.84]], "symbols": "O Sc Sc Sc Sc O O O O O O O O O O O Sc Sc Sc Sc Sc Sc Sc Sc O O O O O O O O O O O O Sc Sc Sc Sc Sc Sc Sc Sc O O O O O O O O O O O O Sc Sc Sc Sc Sc Sc Sc Sc O O O O O O O O O O O O Sc Sc Sc Sc Sc Sc Sc Sc O O O O O O O O O O O O Sc Sc Sc Sc Sc Sc Sc Sc O O O O O O O O O O O O Sc Sc Sc Sc Sc Sc Sc Sc O O O O O O O O O O O O Sc Sc Sc Sc Sc Sc Sc Sc O O O O O O O O O O O Sc Sc Sc Sc O Ca O Ca O Ca O Ca O Ca O Ca O Ca O Ca O Ca O Ca O Ca O Ca O Ca O Ca O Ca O Ca O Ca O Ca O Ca O Ca O Ca O Ca O Ca O Ca O Ca O Ca O Ca O Ca O Ca O Ca O Ca O Ca O Ca O Ca O Ca O Ca O Ca O Ca O Ca O Ca O Ca O Ca O Ca O Ca O Ca O Ca O Ca O Ca O Ca O Ca O Ca O Ca O Ca O Ca O Ca O Ca O Ca O Ca O Ca O Ca O Ca O Ca O Ca O Ca O", "substrate_atoms": 160, "positions_from_the_learned_potential_A": [[8.39, 6.14, 6.55], [4.57, 7.18, 7.74], [9.37, 7.32, 7.72], [2.41, 0.12, 8.07], [7.64, 4.93, 7.93], [1.34, 8.16, 8.26], [8.88, 3.5, 8.62], [6.15, 6.56, 8.53], [3.66, 1.53, 8.56], [3.5, 5.94, 8.65], [8.45, 8.69, 8.71], [6.58, 0.97, 8.75], [6.22, 3.91, 9.01], [1.18, 1.06, 9.17], [8.75, 6.11, 9.21], [3.91, 8.7, 8.77], [7.35, 7.49, 10.02], [7.42, 2.4, 9.72], [2.57, 2.32, 10.05], [2.43, 7.29, 9.94], [5.1, 0.45, 9.76], [9.69, 4.53, 10.11], [9.76, 9.53, 10.0], [5.03, 5.15, 9.96], [8.8, 1.18, 10.93], [3.89, 3.72, 10.9], [5.93, 8.7, 10.9], [1.1, 6.07, 10.87], [3.43, 1.04, 11.26], [1.53, 8.73, 11.17], [6.45, 6.02, 11.25], [8.31, 3.84, 11.31], [3.75, 6.43, 11.32], [6.11, 1.56, 11.33], [8.65, 8.36, 11.41], [1.2, 3.4, 11.22], [2.49, 4.91, 12.05], [7.33, 0.06, 12.06], [9.48, 2.44, 12.41], [0.35, 7.39, 12.41], [5.26, 7.39, 12.39], [4.62, 2.43, 12.41], [7.37, 4.92, 12.77], [2.47, 9.83, 12.75], [6.09, 3.4, 13.46], [3.75, 8.32, 13.46], [1.17, 1.52, 13.46], [8.67, 6.44, 13.46], [6.44, 8.78, 13.57], [8.32, 1.07, 13.57], [3.4, 3.85, 13.57], [1.52, 5.99, 13.57], [1.07, 8.67, 13.92], [5.99, 6.09, 13.92], [3.85, 1.17, 13.92], [8.78, 3.75, 13.92], [2.46, 2.46, 14.86], [2.46, 7.38, 14.86], [7.38, 7.38, 14.86], [7.38, 2.46, 14.86], [0.0, 5.27, 14.86], [4.92, 9.49, 14.86], [4.92, 4.57, 14.86], [0.0, 0.35, 14.86], [3.85, 6.09, 15.8], [8.78, 8.67, 15.8], [1.07, 3.75, 15.8], [5.99, 1.17, 15.8], [8.32, 5.99, 16.15], [6.44, 3.85, 16.15], [1.52, 1.07, 16.15], [3.4, 8.78, 16.15], [8.67, 1.52, 16.25], [1.17, 6.44, 16.25], [3.75, 3.4, 16.25], [6.09, 8.32, 16.25], [7.38, 0.0, 16.97], [2.46, 4.92, 16.97], [4.57, 7.38, 17.32], [5.27, 2.46, 17.32], [0.35, 2.46, 17.32], [9.49, 7.38, 17.32], [2.46, 0.0, 17.67], [7.38, 4.92, 17.67], [1.17, 8.32, 18.38], [8.67, 3.4, 18.38], [6.09, 6.44, 18.38], [3.75, 1.52, 18.38], [1.52, 3.85, 18.49], [3.4, 5.99, 18.49], [8.32, 8.78, 18.49], [6.44, 1.07, 18.49], [5.99, 3.75, 18.84], [1.07, 1.17, 18.84], [8.78, 6.09, 18.84], [3.85, 8.67, 18.84], [7.38, 7.38, 19.78], [7.38, 2.46, 19.78], [2.46, 2.46, 19.78], [2.46, 7.38, 19.78], [4.92, 0.35, 19.78], [0.0, 4.57, 19.78], [0.0, 9.49, 19.78], [4.92, 5.27, 19.78], [8.78, 1.17, 20.72], [3.85, 3.75, 20.72], [5.99, 8.67, 20.72], [1.07, 6.09, 20.72], [3.4, 1.07, 21.07], [1.52, 8.78, 21.07], [6.44, 5.99, 21.07], [8.32, 3.85, 21.07], [3.75, 6.44, 21.17], [6.09, 1.52, 21.17], [8.67, 8.32, 21.17], [1.17, 3.4, 21.17], [2.47, 4.9, 21.87], [7.36, 0.03, 21.88], [9.49, 2.47, 22.23], [0.36, 7.38, 22.21], [5.24, 7.43, 22.21], [4.55, 2.43, 22.25], [7.39, 4.98, 22.56], [2.51, 9.78, 22.57], [6.07, 3.49, 23.2], [3.74, 8.26, 23.35], [1.17, 1.44, 23.21], [8.68, 6.48, 23.44], [6.41, 8.84, 23.38], [8.29, 1.13, 23.47], [3.37, 3.78, 23.42], [1.54, 5.99, 23.33], [1.07, 8.62, 23.7], [6.01, 6.19, 23.71], [3.84, 1.1, 23.76], [8.72, 3.8, 23.75], [2.41, 2.32, 24.67], [2.43, 7.38, 24.85], [7.32, 7.61, 24.61], [7.32, 2.6, 24.6], [0.17, 5.29, 24.56], [4.75, 9.33, 24.88], [4.87, 4.77, 24.51], [0.04, 0.22, 24.55], [3.7, 5.93, 25.56], [8.71, 8.83, 25.59], [1.07, 3.7, 25.32], [5.88, 1.1, 25.62], [6.17, 4.01, 25.86], [1.14, 1.06, 26.0], [3.28, 8.71, 26.04], [8.14, 2.07, 26.43], [1.04, 6.32, 26.08], [3.42, 3.02, 26.37], [6.19, 8.32, 26.09], [7.38, 0.06, 26.58], [2.38, 4.86, 26.7], [5.24, 2.57, 26.75], [0.2, 2.55, 26.86], [1.19, 3.85, 27.94], [7.66, 5.05, 45.29], [7.65, 7.51, 45.27], [7.66, 7.52, 42.96], [7.65, 5.05, 42.95], [7.66, 5.06, 40.59], [7.66, 7.52, 40.59], [7.66, 7.52, 38.22], [7.66, 5.06, 38.22], [7.66, 5.06, 35.85], [7.66, 7.52, 35.85], [7.66, 7.52, 33.48], [7.66, 5.06, 33.48], [7.66, 5.07, 31.15], [7.62, 7.54, 31.14], [7.56, 7.52, 28.79], [7.65, 5.07, 28.86], [2.74, 5.05, 45.29], [2.73, 7.51, 45.27], [2.74, 7.52, 42.96], [2.73, 5.05, 42.95], [2.73, 5.06, 40.59], [2.73, 7.52, 40.59], [2.73, 7.52, 38.22], [2.73, 5.06, 38.22], [2.73, 5.06, 35.85], [2.73, 7.52, 35.85], [2.73, 7.52, 33.48], [2.73, 5.06, 33.48], [2.73, 5.15, 30.96], [2.74, 7.52, 31.2], [3.07, 7.69, 28.16], [3.11, 5.44, 28.55], [5.2, 2.59, 45.29], [5.19, 5.05, 45.27], [5.2, 5.06, 42.96], [5.19, 2.59, 42.95], [5.19, 2.6, 40.59], [5.19, 5.06, 40.59], [5.19, 5.06, 38.22], [5.19, 2.6, 38.22], [5.19, 2.6, 35.85], [5.19, 5.06, 35.85], [5.19, 5.06, 33.48], [5.19, 2.6, 33.48], [5.18, 2.61, 31.14], [5.2, 5.03, 31.09], [5.33, 5.27, 28.71], [5.24, 2.49, 28.73], [7.66, 0.13, 45.29], [7.65, 2.59, 45.27], [7.66, 2.6, 42.96], [7.65, 0.13, 42.95], [7.66, 0.14, 40.59], [7.66, 2.6, 40.59], [7.66, 2.6, 38.22], [7.66, 0.14, 38.22], [7.66, 0.14, 35.85], [7.66, 2.6, 35.85], [7.66, 2.6, 33.48], [7.66, 0.14, 33.48], [7.71, 0.12, 31.1], [7.63, 2.57, 31.12], [7.65, 2.62, 28.84], [7.39, 0.03, 28.58], [0.28, 2.59, 45.29], [0.27, 5.05, 45.27], [0.28, 5.06, 42.96], [0.27, 2.59, 42.95], [0.27, 2.6, 40.59], [0.27, 5.06, 40.59], [0.27, 5.06, 38.22], [0.27, 2.6, 38.22], [0.27, 2.6, 35.85], [0.27, 5.06, 35.85], [0.27, 5.06, 33.48], [0.27, 2.6, 33.48], [0.28, 2.54, 31.04], [0.28, 5.06, 31.08], [0.05, 5.46, 28.77], [9.77, 1.93, 28.82], [2.74, 0.13, 45.29], [2.73, 2.59, 45.27], [2.74, 2.6, 42.96], [2.73, 0.13, 42.95], [2.73, 0.14, 40.59], [2.73, 2.6, 40.59], [2.73, 2.6, 38.22], [2.73, 0.14, 38.22], [2.73, 0.14, 35.85], [2.73, 2.6, 35.85], [2.73, 2.6, 33.48], [2.73, 0.14, 33.48], [2.7, 0.06, 31.16], [2.73, 2.63, 31.05], [2.73, 2.42, 28.77], [2.82, 0.12, 28.9], [5.2, 7.51, 45.29], [5.19, 0.13, 45.27], [5.2, 0.14, 42.96], [5.19, 7.51, 42.95], [5.19, 7.52, 40.59], [5.19, 0.14, 40.59], [5.19, 0.14, 38.22], [5.19, 7.52, 38.22], [5.19, 7.52, 35.85], [5.19, 0.14, 35.85], [5.19, 0.14, 33.48], [5.19, 7.52, 33.48], [5.15, 7.5, 31.17], [5.22, 0.16, 31.15], [5.1, 9.83, 28.91], [5.24, 7.56, 28.93], [0.28, 7.51, 45.29], [0.27, 0.13, 45.27], [0.28, 0.14, 42.96], [0.27, 7.51, 42.95], [0.27, 7.52, 40.59], [0.27, 0.14, 40.59], [0.27, 0.14, 38.22], [0.27, 7.52, 38.22], [0.27, 7.52, 35.85], [0.27, 0.14, 35.85], [0.27, 0.14, 33.48], [0.27, 7.52, 33.48], [0.31, 7.56, 31.14], [0.29, 0.1, 31.17], [0.54, 9.7, 28.56], [0.02, 7.63, 28.92]], "relaxed_positions_A": [[8.39, 6.14, 6.55], [4.57, 7.18, 7.74], [9.37, 7.32, 7.72], [2.41, 0.12, 8.07], [7.64, 4.93, 7.93], [1.34, 8.16, 8.26], [8.88, 3.5, 8.62], [6.15, 6.56, 8.53], [3.66, 1.53, 8.56], [3.5, 5.94, 8.65], [8.45, 8.69, 8.71], [6.58, 0.97, 8.75], [6.22, 3.91, 9.01], [1.18, 1.06, 9.17], [8.75, 6.11, 9.21], [3.91, 8.7, 8.77], [7.35, 7.49, 10.02], [7.42, 2.4, 9.72], [2.57, 2.32, 10.05], [2.43, 7.29, 9.94], [5.1, 0.45, 9.76], [9.69, 4.53, 10.11], [9.76, 9.53, 10.0], [5.03, 5.15, 9.96], [8.8, 1.18, 10.93], [3.89, 3.72, 10.9], [5.93, 8.7, 10.9], [1.1, 6.07, 10.87], [3.43, 1.04, 11.26], [1.53, 8.73, 11.17], [6.45, 6.02, 11.25], [8.31, 3.84, 11.31], [3.75, 6.43, 11.32], [6.11, 1.56, 11.33], [8.65, 8.36, 11.41], [1.2, 3.4, 11.22], [2.49, 4.91, 12.05], [7.33, 0.06, 12.06], [9.48, 2.44, 12.41], [0.35, 7.39, 12.41], [5.26, 7.39, 12.39], [4.62, 2.43, 12.41], [7.37, 4.92, 12.77], [2.47, 9.83, 12.75], [6.09, 3.4, 13.46], [3.75, 8.32, 13.46], [1.17, 1.52, 13.46], [8.67, 6.44, 13.46], [6.44, 8.78, 13.57], [8.32, 1.07, 13.57], [3.4, 3.85, 13.57], [1.52, 5.99, 13.57], [1.07, 8.67, 13.92], [5.99, 6.09, 13.92], [3.85, 1.17, 13.92], [8.78, 3.75, 13.92], [2.46, 2.46, 14.86], [2.46, 7.38, 14.86], [7.38, 7.38, 14.86], [7.38, 2.46, 14.86], [0.0, 5.27, 14.86], [4.92, 9.49, 14.86], [4.92, 4.57, 14.86], [0.0, 0.35, 14.86], [3.85, 6.09, 15.8], [8.78, 8.67, 15.8], [1.07, 3.75, 15.8], [5.99, 1.17, 15.8], [8.32, 5.99, 16.15], [6.44, 3.85, 16.15], [1.52, 1.07, 16.15], [3.4, 8.78, 16.15], [8.67, 1.52, 16.25], [1.17, 6.44, 16.25], [3.75, 3.4, 16.25], [6.09, 8.32, 16.25], [7.38, 0.0, 16.97], [2.46, 4.92, 16.97], [4.57, 7.38, 17.32], [5.27, 2.46, 17.32], [0.35, 2.46, 17.32], [9.49, 7.38, 17.32], [2.46, 0.0, 17.67], [7.38, 4.92, 17.67], [1.17, 8.32, 18.38], [8.67, 3.4, 18.38], [6.09, 6.44, 18.38], [3.75, 1.52, 18.38], [1.52, 3.85, 18.49], [3.4, 5.99, 18.49], [8.32, 8.78, 18.49], [6.44, 1.07, 18.49], [5.99, 3.75, 18.84], [1.07, 1.17, 18.84], [8.78, 6.09, 18.84], [3.85, 8.67, 18.84], [7.38, 7.38, 19.78], [7.38, 2.46, 19.78], [2.46, 2.46, 19.78], [2.46, 7.38, 19.78], [4.92, 0.35, 19.78], [0.0, 4.57, 19.78], [0.0, 9.49, 19.78], [4.92, 5.27, 19.78], [8.78, 1.17, 20.72], [3.85, 3.75, 20.72], [5.99, 8.67, 20.72], [1.07, 6.09, 20.72], [3.4, 1.07, 21.07], [1.52, 8.78, 21.07], [6.44, 5.99, 21.07], [8.32, 3.85, 21.07], [3.75, 6.44, 21.17], [6.09, 1.52, 21.17], [8.67, 8.32, 21.17], [1.17, 3.4, 21.17], [2.47, 4.9, 21.87], [7.36, 0.03, 21.89], [9.49, 2.47, 22.24], [0.36, 7.38, 22.22], [5.24, 7.42, 22.23], [4.55, 2.43, 22.26], [7.39, 4.97, 22.58], [2.51, 9.79, 22.58], [6.07, 3.47, 23.21], [3.74, 8.26, 23.35], [1.17, 1.45, 23.22], [8.68, 6.48, 23.44], [6.41, 8.82, 23.39], [8.29, 1.12, 23.46], [3.37, 3.78, 23.41], [1.55, 5.99, 23.34], [1.07, 8.63, 23.71], [6.01, 6.17, 23.72], [3.85, 1.11, 23.76], [8.73, 3.79, 23.75], [2.41, 2.33, 24.68], [2.43, 7.39, 24.85], [7.32, 7.59, 24.64], [7.33, 2.59, 24.61], [0.17, 5.3, 24.57], [4.76, 9.34, 24.88], [4.87, 4.74, 24.55], [0.05, 0.24, 24.57], [3.7, 5.94, 25.55], [8.7, 8.83, 25.57], [1.08, 3.72, 25.33], [5.89, 1.1, 25.64], [6.21, 4.0, 25.88], [1.19, 1.09, 25.99], [3.29, 8.72, 26.04], [8.17, 2.03, 26.42], [1.04, 6.34, 26.08], [3.48, 3.09, 26.31], [6.19, 8.32, 26.11], [7.39, 0.05, 26.61], [2.39, 4.88, 26.71], [5.26, 2.58, 26.78], [0.22, 2.54, 26.89], [1.23, 3.85, 27.95], [7.66, 5.05, 45.33], [7.65, 7.51, 45.31], [7.66, 7.52, 43.0], [7.65, 5.05, 43.0], [7.66, 5.06, 40.64], [7.66, 7.52, 40.64], [7.66, 7.52, 38.27], [7.66, 5.06, 38.27], [7.66, 5.06, 35.89], [7.66, 7.52, 35.89], [7.66, 7.52, 33.52], [7.66, 5.06, 33.52], [7.66, 5.07, 31.2], [7.62, 7.53, 31.18], [7.57, 7.52, 28.84], [7.66, 5.06, 28.89], [2.74, 5.05, 45.33], [2.73, 7.51, 45.31], [2.74, 7.52, 43.0], [2.73, 5.05, 43.0], [2.73, 5.06, 40.64], [2.73, 7.52, 40.64], [2.73, 7.52, 38.27], [2.73, 5.06, 38.27], [2.73, 5.06, 35.89], [2.73, 7.52, 35.89], [2.73, 7.52, 33.52], [2.73, 5.06, 33.52], [2.74, 5.15, 31.03], [2.73, 7.52, 31.24], [3.06, 7.71, 28.19], [3.11, 5.46, 28.57], [5.2, 2.59, 45.33], [5.19, 5.05, 45.31], [5.2, 5.06, 43.0], [5.19, 2.59, 43.0], [5.19, 2.6, 40.64], [5.19, 5.06, 40.64], [5.19, 5.06, 38.27], [5.19, 2.6, 38.27], [5.19, 2.6, 35.89], [5.19, 5.06, 35.89], [5.19, 5.06, 33.52], [5.19, 2.6, 33.52], [5.18, 2.62, 31.19], [5.2, 5.04, 31.12], [5.32, 5.28, 28.76], [5.24, 2.5, 28.76], [7.66, 0.13, 45.33], [7.65, 2.59, 45.31], [7.66, 2.6, 43.0], [7.65, 0.13, 43.0], [7.66, 0.13, 40.64], [7.66, 2.6, 40.64], [7.66, 2.6, 38.27], [7.66, 0.13, 38.27], [7.66, 0.13, 35.89], [7.66, 2.6, 35.89], [7.66, 2.6, 33.52], [7.66, 0.13, 33.52], [7.7, 0.11, 31.16], [7.63, 2.57, 31.16], [7.66, 2.62, 28.88], [7.42, 0.04, 28.61], [0.28, 2.59, 45.33], [0.27, 5.05, 45.31], [0.28, 5.06, 43.0], [0.27, 2.59, 43.0], [0.27, 2.6, 40.64], [0.27, 5.06, 40.64], [0.27, 5.06, 38.27], [0.27, 2.6, 38.27], [0.27, 2.6, 35.89], [0.27, 5.06, 35.89], [0.27, 5.06, 33.52], [0.27, 2.6, 33.52], [0.28, 2.56, 31.1], [0.28, 5.06, 31.12], [0.08, 5.44, 28.82], [9.78, 1.97, 28.85], [2.74, 0.13, 45.33], [2.73, 2.59, 45.31], [2.74, 2.6, 43.0], [2.73, 0.13, 43.0], [2.73, 0.13, 40.64], [2.73, 2.6, 40.64], [2.73, 2.6, 38.27], [2.73, 0.13, 38.27], [2.73, 0.13, 35.89], [2.73, 2.6, 35.89], [2.73, 2.6, 33.52], [2.73, 0.13, 33.52], [2.71, 0.05, 31.2], [2.74, 2.63, 31.09], [2.73, 2.43, 28.81], [2.81, 0.13, 28.94], [5.2, 7.51, 45.33], [5.19, 0.13, 45.31], [5.2, 0.14, 43.0], [5.19, 7.51, 43.0], [5.19, 7.52, 40.64], [5.19, 0.13, 40.64], [5.19, 0.13, 38.27], [5.19, 7.52, 38.27], [5.19, 7.52, 35.89], [5.19, 0.13, 35.89], [5.19, 0.13, 33.52], [5.19, 7.52, 33.52], [5.14, 7.5, 31.22], [5.22, 0.16, 31.18], [5.11, 9.84, 28.95], [5.24, 7.57, 28.97], [0.28, 7.51, 45.33], [0.27, 0.13, 45.31], [0.28, 0.14, 43.0], [0.27, 7.51, 43.0], [0.27, 7.52, 40.64], [0.27, 0.13, 40.64], [0.27, 0.13, 38.27], [0.27, 7.52, 38.27], [0.27, 7.52, 35.89], [0.27, 0.13, 35.89], [0.27, 0.13, 33.52], [0.27, 7.52, 33.52], [0.31, 7.55, 31.2], [0.29, 0.09, 31.19], [0.5, 9.71, 28.72], [0.02, 7.61, 28.97]], "largest_force_eV_per_A": 0.017}, "notes_on_the_results": {"warnings": ["Sc₂O₃'s bare levels, and so the dipole, are those of its partly filled plane, and may be far from a real surface's. So may the line-up, where the crystals hardly bond."]}, "run_times": ["structure search with the learned potential PET-MAD and D3 (288 atoms): 620 s on 16 vCPUs (Intel Xeon).", "r²SCAN+rVV10 potentials and edges of a bulk crystal in our DFT code, 2 runs (2 to 40 atoms): 4 to 10 s each on 16 vCPUs (AMD EPYC, Intel Xeon).", "HSE06 band edges of a bulk crystal in our DFT code (40 atoms): 41 s on 60 vCPUs (AMD EPYC).", "HSE06 band edges of a bulk crystal in our DFT code (2 atoms): 9 s on 16 vCPUs (AMD EPYC).", "r²SCAN+rVV10 relaxation of a slab in our DFT code, 5 runs (128 to 288 atoms): 41 to 815 s each on 16 vCPUs (AMD EPYC).", "r²SCAN+rVV10 single point of a slab in our DFT code, 5 runs (128 to 288 atoms): 19 to 378 s each on 16 vCPUs (AMD EPYC, Intel Xeon)."]}